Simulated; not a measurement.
{"property": "how strain changes a point defect's energies", "host": "monoclinic HfO2", "formula": "HfO2", "defect": "Al on a site of Hf paired with Nb on a site of Hf", "symbol": "Al_Hf–Nb_Hf", "method": "Plane-wave PAW DFT, in a supercell of 144 sites with one k-point away from Γ, Gaussian smearing of 0.01 eV and no symmetry, at 0 K and without vibrations, dispersion or spin–orbit coupling. Each charge starts from its own lowest site, structure and spin, which a search of many sites, rebonded shapes and random moves had found in r²SCAN and HSE06, without strain and with an older build. HSE06 relaxed the atoms to 0.005 eV/Å without strain, and to 0.01 at each strain of the series. DD-r²SCAN and r²SCAN each moved the atoms again, without strain. Each method has its own lattice and elastic constants, and its cutoff's middle is 510 eV in HSE06, 570 eV in DD-r²SCAN and 570 eV in r²SCAN. DD-r²SCAN is a dielectric-dependent global hybrid on r²SCAN, whose 22.0% of exact exchange is the inverse of r²SCAN's optical permittivity. Each relaxed cell was searched for lower electronic states, with an open shell's net spin held. A strained one starts from the unstrained structure and magnetic order, so another form may come lower under strain. Dipoles come from the stress less the perfect supercell's, averaged over the defect's own symmetry. Charged formation energies have Kumagai and Oba's correction, with r²SCAN's static permittivity and its slope in the strain. Their dipoles take the band edge's own slope, in place of the program's estimated offset.", "known_error": "Against measurements, and as a share of their mean size, HSE06 missed the volumes of 12 dopants in Si, Ge, GaAs and diamond by 20% on average, the pressure shifts of 16 levels in Si, Ge, GaAs and InP by 19%, and the traceless dipoles of 6 defects in Si and diamond by 26%, with every clear sign right. Most of those levels' shifts are largely the band's own. No other host was checked, and so no oxide or nitride.", "definitions": "Strain and stress are positive in tension. The conventional cell's a lies along x and its b in the plane of x and y, and tensors are listed as xx, yy, zz, yz, xz and xy. The elastic dipole is minus the formation energy's slope in the strain, with the atoms' chemical potentials fixed. The relaxation volume is that energy's slope in the pressure, where 1 Å³ is 6.24 meV/GPa. It's the crystal's change of volume at a fixed number of sites. An atom's listed neighbours are only its nearest, and may leave out bonds that are over about a tenth longer. A charged defect's values depend on where its electrons go, and have the Fermi level tied to the valence band's top unless they name the conduction band. Where a strain splits either edge, dipoles and slopes take its mean, while the series takes the highest valence state and the lowest conduction one. Under biaxial strain the crystal is a film on the named plane with a free face, and under uniaxial stress a bar along the named direction with free sides, both by linear elasticity. The values hold only for the printed form and its copies under the host's symmetry. Any form on an unlike site or along an unlike bond wasn't strained, though it can lie close in energy and have slopes of the other sign.", "notes": ["At the charge -2: In the search this pair lay above its separated parts at every Fermi level, so it isn't bound, and would last only while they can't move.", "By the search it can also take the charge +1, at which it wasn't strained.", "All the methods share a supercell and k-point that needn't have the host's symmetry. Where an unpaired electron has nearly equal orbitals to choose from, that can pick one or turn the dipole."], "host_crystal": {"space_group": "P2_1/c", "a_b_c_Å": {"HSE06": [5.127, 5.174, 5.302], "DD-r²SCAN": [5.102, 5.164, 5.274], "r²SCAN": [5.113, 5.182, 5.295]}, "β_in_HSE06_degrees": 99.6, "volume_per_atom_Å3": {"HSE06": 11.56, "DD-r²SCAN": 11.42, "r²SCAN": 11.53}, "bulk_modulus_GPa": {"HSE06": 209, "DD-r²SCAN": 202, "r²SCAN": 195}, "elastic_constants_in_HSE06_GPa": {"C11": 358, "C12": 180, "C13": 107, "C15": 45, "C22": 421, "C23": 174, "C25": -9, "C33": 305, "C35": 2, "C44": 97, "C46": -11, "C55": 101, "C66": 141}, "band_gap_eV": {"HSE06": 5.72, "DD-r²SCAN": 6.59, "r²SCAN": 4.59}, "gap_under_pressure_meV_per_GPa": {"HSE06": 0.4, "DD-r²SCAN": 7.8, "r²SCAN": 5.4}, "dipole_to_add_per_unit_charge_for_the_conduction_band_in_HSE06_eV": [0.9, 1.7, -2.1, 0.0, -2.7, 0.0]}, "states": [{"charge": 0, "net_spin_μB": 0, "structure_in_HSE06": {"point_group_within_0.1_Å": "1", "in_words": "One Al has 6 O at 1.85 to 2.07 Å, and lies 0.25 Å from a site of Hf, which in the perfect crystal has 7 neighbours at a mean 2.15 Å. One Nb has 7 O at 1.92 to 2.31 Å, and lies on a site of Hf, which in the perfect crystal has 7 neighbours at a mean 2.15 Å. The host's other largest moves are O by 0.38 Å.", "nearest_atoms_Å": ["Al -0.16 -1.09 1.40", "Nb 0.16 1.09 -1.40", "O 1.41 -2.07 1.51", "O 1.34 -0.24 -2.13", "O 0.50 -0.32 3.03", "O -1.48 0.32 -0.71", "O 1.76 2.23 -1.10", "O -0.92 -2.21 -0.11", "O 0.77 0.42 0.42", "O -1.73 0.06 2.04", "O -1.29 -2.50 2.42", "O -0.47 2.58 -2.75", "O -0.90 0.13 -3.10", "O -0.90 2.75 -0.20"]}, "Bader_charges_and_volumes_in_HSE06": "Al +2.59 e and 3.6 Å³; Nb +2.94 e and 8.9 Å³; the perfect host's Hf +2.77 e and 9.8 Å³; the perfect host's O -1.39 e and 12.5 Å³", "elastic_dipole_eV": {"HSE06": [-13.4, -17.6, -6.6, 0.2, 1.1, -3.1], "DD-r²SCAN": [-13.1, -18.8, -5.8, 0.1, 1.0, -3.3], "r²SCAN": [-11.7, -17.1, -5.0, 0.2, 1.1, -3.3]}, "relaxation_volume_Å3": {"HSE06": -8.4, "DD-r²SCAN": -7.8, "r²SCAN": -7.2}, "slopes_of_the_formation_energy": {"meV_per_%_of_biaxial_strain": {"(0 0 1)": {"HSE06": 253, "DD-r²SCAN": 267, "r²SCAN": 243}}, "meV_per_%_of_strain_under_uniaxial_stress": {"[1 0 0]": {"HSE06": 63, "DD-r²SCAN": 56, "r²SCAN": 50}}}}, {"charge": -1, "net_spin_μB": 1, "structure_in_HSE06": {"point_group_within_0.04_Å": "1", "in_words": "One Al has 3 O at 1.85 to 1.93 Å and 3 O at 2.08 to 2.11 Å, and lies 0.25 Å from a site of Hf, which in the perfect crystal has 7 neighbours at a mean 2.15 Å. One Nb has 7 O at 2.01 to 2.25 Å, and lies on a site of Hf, which in the perfect crystal has 7 neighbours at a mean 2.15 Å. The host's other largest moves are O by 0.35 Å. The largest moments, in μB, are 0.76 on Nb.", "nearest_atoms_Å": ["Al 0.95 0.15 1.61", "Nb -0.96 -0.15 -1.62", "O 2.50 -0.87 1.75", "O 1.86 1.60 0.71", "O 1.57 0.87 3.29", "O -2.09 -1.64 -0.89", "O -0.55 1.44 -0.43", "O -2.68 0.94 -1.94", "O 0.19 -1.05 0.09", "O -0.66 1.28 2.30", "O -0.22 -1.28 2.63", "O -1.70 -0.83 -3.48", "O 0.58 -1.29 -2.59", "O 0.14 1.34 -2.90"]}, "Bader_charges_and_volumes_in_HSE06": "Al +2.59 e and 3.6 Å³; Nb +2.56 e and 10.2 Å³", "elastic_dipole_eV": {"HSE06": [-7.1, -17.1, -5.5, -1.4, 1.2, -6.0], "DD-r²SCAN": [-6.0, -17.9, -3.2, -1.5, 0.8, -6.2], "r²SCAN": [-5.6, -16.8, -3.0, -1.3, 0.9, -6.1]}, "relaxation_volume_Å3": {"HSE06": -6.0, "DD-r²SCAN": -4.3, "r²SCAN": -4.3}, "relaxation_volume_with_the_Fermi_level_at_the_conduction_band_Å3": {"HSE06": -6.0, "DD-r²SCAN": -5.5, "r²SCAN": -5.1}, "slopes_of_the_formation_energy": {"meV_per_%_of_biaxial_strain": {"(0 0 1)": {"HSE06": 196, "DD-r²SCAN": 211, "r²SCAN": 198}}, "meV_per_%_of_strain_under_uniaxial_stress": {"[1 0 0]": {"HSE06": 4, "DD-r²SCAN": -10, "r²SCAN": -9}}}}, {"charge": -2, "net_spin_μB": 2, "structure_in_HSE06": {"point_group_within_0.04_Å": "1", "in_words": "One Al has 5 O at 1.86 to 2.02 Å and 1 O at 2.23 Å, and lies 0.30 Å from a site of Hf, which in the perfect crystal has 7 neighbours at a mean 2.15 Å. One Nb has 7 O at 2.12 to 2.29 Å, and lies on a site of Hf, which in the perfect crystal has 7 neighbours at a mean 2.15 Å. The largest moments, in μB, are 1.49 on Nb.", "nearest_atoms_Å": ["Al 1.36 0.17 -0.93", "Nb -1.37 -0.17 0.93", "O 2.92 -0.84 -0.88", "O 2.01 0.89 0.70", "O 2.28 1.62 -1.88", "O 0.29 -1.26 -0.05", "O -0.20 1.30 -0.32", "O -3.16 0.94 0.69", "O -2.21 -0.87 -0.88", "O -2.66 -1.68 1.75", "O -0.78 1.35 2.43", "O 0.58 -1.10 -2.59", "O -0.28 -1.23 2.64"]}, "Bader_charges_and_volumes_in_HSE06": "Al +2.58 e and 3.6 Å³; Nb +2.13 e and 12.1 Å³", "elastic_dipole_eV": {"HSE06": [1.7, -13.5, -3.6, 0.0, 0.6, -3.2], "DD-r²SCAN": [3.8, -13.9, 0.1, 0.0, 0.2, -3.3], "r²SCAN": [3.2, -13.7, -0.6, -0.2, -0.1, -3.5]}, "relaxation_volume_Å3": {"HSE06": -2.1, "DD-r²SCAN": 0.7, "r²SCAN": 0.1}, "relaxation_volume_with_the_Fermi_level_at_the_conduction_band_Å3": {"HSE06": -2.3, "DD-r²SCAN": -1.8, "r²SCAN": -1.6}, "slopes_of_the_formation_energy": {"meV_per_%_of_biaxial_strain": {"(0 0 1)": {"HSE06": 87, "DD-r²SCAN": 102, "r²SCAN": 99}}, "meV_per_%_of_strain_under_uniaxial_stress": {"[1 0 0]": {"HSE06": -70, "DD-r²SCAN": -94, "r²SCAN": -87}}}}], "levels": [{"transition": "(0/-1)", "notes": ["These charges' lowest forms are different centres, on unlike sites, along unlike axes or with their parts exchanged. So this level and its shifts hold only if the defect can move from one to the other."], "above_the_valence_band_eV": {"HSE06": 4.1, "DD-r²SCAN": 4.51, "r²SCAN": 3.48}, "growth_of_its_distance_from_the_valence_band_meV_per_GPa": {"HSE06": 15, "DD-r²SCAN": 22, "r²SCAN": 18}, "growth_of_its_distance_from_the_conduction_band_meV_per_GPa": {"HSE06": -14, "DD-r²SCAN": -14, "r²SCAN": -13}}, {"transition": "(-1/-2)", "notes": ["These charges' lowest forms are different centres, on unlike sites, along unlike axes or with their parts exchanged. So this level and its shifts hold only if the defect can move from one to the other."], "above_the_valence_band_eV": {"HSE06": 4.7, "DD-r²SCAN": 5.1, "r²SCAN": 3.95}, "growth_of_its_distance_from_the_valence_band_meV_per_GPa": {"HSE06": 24, "DD-r²SCAN": 31, "r²SCAN": 27}, "growth_of_its_distance_from_the_conduction_band_meV_per_GPa": {"HSE06": -24, "DD-r²SCAN": -23, "r²SCAN": -22}}], "agreement_of_the_methods": "Each of the defect's volumes and slopes has 3 methods. Of the 15 that aren't close to zero, they differ on the sign of 2 (the uniaxial slope for the charge -1 on [1 0 0] and the volume of the charge -2), and their range is a median 20% of the largest size. They agree on the order of the charges' volumes.", "series_in_HSE06": {"hydrostatic_pressure": {"volume_change_%": [-1.5, 0.0, 1.5], "pressure_GPa": [3.05, 0.0, -3.16], "band_gap_eV": [5.732, 5.718, 5.723], "charge_0": {"change_in_formation_energy_meV": [-160, 0, 161], "mean_distance_from_Al_to_its_6_nearest_O_Å": [1.983, 1.992, 2.001], "mean_distance_from_Nb_to_its_5_nearest_O_Å": [1.995, 1.996, 1.998]}, "charge_-1": {"change_in_formation_energy_meV": [-105, 0, 125], "mean_distance_from_Al_to_its_3_nearest_O_Å": [1.899, 1.903, 1.908], "mean_distance_from_Nb_to_its_7_nearest_O_Å": [2.112, 2.122, 2.133]}, "charge_-2": {"change_in_formation_energy_meV": [-20, 0, 58], "mean_distance_from_Al_to_its_5_nearest_O_Å": [1.942, 1.948, 1.952], "mean_distance_from_Nb_to_its_7_nearest_O_Å": [2.183, 2.195, 2.207]}, "(0/-1)_between_different_centres_above_the_valence_band_eV": [4.16, 4.105, 4.069], "(-1/-2)_between_different_centres_above_the_valence_band_eV": [4.782, 4.696, 4.629]}, "biaxial_strain_on_(0 0 1)": {"strain_%": [-2.0, -1.0, 0.0, 1.0, 2.0], "stress_GPa": [-8.91, -4.41, 0.0, 4.24, 8.28], "volume_change_per_unit_strain": 1.08, "band_gap_eV": [5.882, 5.782, 5.718, 5.67, 5.63], "rise_of_the_valence_top_beyond_its_mean_slope_meV": [-37, -8, 0, -7, -28], "charge_0": {"change_in_formation_energy_meV": [-571, -270, 0, 234, 422], "mean_distance_from_Al_to_its_6_nearest_O_Å": [1.968, 1.981, 1.992, 2.003, 2.018], "mean_distance_from_Nb_to_its_5_nearest_O_Å": [1.982, 1.989, 1.996, 2.002, 2.006]}, "charge_-1": {"change_in_formation_energy_meV": [-416, -204, 0, 187, 351], "mean_distance_from_Al_to_its_3_nearest_O_Å": [1.891, 1.897, 1.903, 1.91, 1.911], "mean_distance_from_Nb_to_its_7_nearest_O_Å": [2.108, 2.114, 2.122, 2.13, 2.138]}, "charge_-2": {"change_in_formation_energy_meV": [-180, -92, 0, 85, 161], "mean_distance_from_Al_to_its_5_nearest_O_Å": [1.928, 1.938, 1.948, 1.96, 1.975], "mean_distance_from_Nb_to_its_7_nearest_O_Å": [2.176, 2.185, 2.195, 2.204, 2.213]}, "(0/-1)_between_different_centres_above_the_valence_band_eV": [4.26, 4.171, 4.105, 4.058, 4.035], "(-1/-2)_between_different_centres_above_the_valence_band_eV": [4.931, 4.808, 4.696, 4.594, 4.506]}, "uniaxial_stress_along_[1 0 0]": {"strain_%": [-1.0, 0.0, 1.0], "stress_GPa": [-2.48, 0.0, 2.59], "volume_change_per_unit_strain": 0.49, "band_gap_eV": [5.737, 5.718, 5.7], "charge_0": {"change_in_formation_energy_meV": [-60, 0, 64], "mean_distance_from_Al_to_its_6_nearest_O_Å": [1.99, 1.992, 1.995], "mean_distance_from_Nb_to_its_5_nearest_O_Å": [1.995, 1.996, 1.998]}, "charge_-1": {"change_in_formation_energy_meV": [-1, 0, 7], "mean_distance_from_Al_to_its_3_nearest_O_Å": [1.902, 1.903, 1.905], "mean_distance_from_Nb_to_its_7_nearest_O_Å": [2.12, 2.122, 2.124]}, "charge_-2": {"change_in_formation_energy_meV": [74, 0, -66], "mean_distance_from_Al_to_its_5_nearest_O_Å": [1.942, 1.948, 1.955], "mean_distance_from_Nb_to_its_7_nearest_O_Å": [2.191, 2.195, 2.198]}, "(0/-1)_between_different_centres_above_the_valence_band_eV": [4.164, 4.105, 4.047], "(-1/-2)_between_different_centres_above_the_valence_band_eV": [4.771, 4.696, 4.624]}}, "run_times": ["HSE06 relaxation and search for lower states of the perfect supercell, in the DFT code (144 atoms): 42 s on one H200.", "HSE06 relaxation and search for lower states, in the DFT code, 3 runs (144 atoms): 41 to 57 s each on one H100.", "HSE06 relaxations and searches for lower states under strain of the perfect supercell, in the DFT code, 2 runs (144 atoms): 76 to 92 s each on one H200.", "HSE06 relaxations and searches for lower states under strain of the perfect supercell, in the DFT code (144 atoms): 138 s on one H100.", "HSE06 relaxations and searches for lower states under strain, in the DFT code, 3 runs (144 atoms): 285 to 410 s each on one H100.", "DD-r²SCAN relaxation and search for lower states of the perfect supercell, in the DFT code (144 atoms): 56 s on one H200.", "DD-r²SCAN relaxation and search for lower states, in the DFT code, 3 runs (144 atoms): 57 to 77 s each on one H100.", "r²SCAN relaxation and search for lower states of the perfect supercell, in the DFT code (144 atoms): 178 s on 16 vCPUs (AMD EPYC).", "r²SCAN relaxation and search for lower states, in the DFT code, 3 runs (144 atoms): 313 to 393 s each on 16 vCPUs (AMD EPYC 9755, Intel Xeon 6975P-C)."]}